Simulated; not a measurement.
{"reaction": "Cu(Me-amd) + CH3 → Cu(CH3NC(CH3)NCH2) + CH4", "what": "Abstraction in the gas: CH3 takes H from C.", "abbreviations": {"Me-amd": "N,N'-dimethylacetamidinate, C4H9N2"}, "about": "One reaction of two uncharged molecules in the gas. The first is a precursor for atomic layer or chemical vapour deposition, a fragment of one or the product of its earlier exchanges, and the other a co-reactant, etchant, by-product or radical that it may meet. Such reactions run where doses overlap, and are only analogues of those on a surface. The reaction was listed by rule, so the same pair may react faster in another way, and its molecules may never have been made. Each is taken as a monomer, though some, such as BH3 and many of Al's, dimerise. Formulas show which atoms are joined, and no multiple bonds.", "method": {"program": "PySCF 2.15.1, in Gaussian basis sets with density fitting. Elements beyond Kr have scalar-relativistic core potentials, and lighter ones no relativity.", "search": "The learned potential OrbMol-v2 searched each molecule's shapes, conformers and spins. It sought the path from random guesses with the bonds half made, and by drawing the free molecules together, and followed each saddle down on both sides. Isomers of one complex are taken to interconvert freely.", "structures": "The lowest few forms of each molecule and the lowest path's saddles were relaxed in ωB97X-D3(BJ), in def2-TZVP with def2-SVP on C and H. So were that path's intermediates, and the reactants' complex and the deepest one where the potential binds them by over 34 kJ/mol, in one whole spin. That functional also gave the harmonic vibrations (by finite differences), the dipoles, the Mayer bond orders and the Hirshfeld charges, whose free atoms are spherical, spin-restricted Hartree–Fock ones.", "energies": "Single points on those structures in def2-TZVPD, with no counterpoise correction. ωB97M-V is the main method, and each molecule has the spin that is lowest in it. Open shells are unrestricted, and so is a singlet saddle, pair's complex or molecule with a partly filled d shell, where ωB97X-D3(BJ) finds that lower. Those states were tested for stability only in that functional, from which the others start. The d⁰ molecules of Cr, Ru and Os were tested too, unless a doubt says otherwise, but are taken as open shells only where all four functionals prefer that by 8 kJ/mol or more, since exact exchange favours it. Other singlet molecules are restricted and untested. r²SCAN has no exact exchange, and usually puts barriers too low. Spin–orbit coupling is left out, but for the levels of free O, OH and halogen atoms, which are from separate first-order PBE0 runs in our DFT code.", "CCSD(T)": "On restricted Hartree–Fock orbitals with a frozen core, in def2-TZVPP, plus MP2's change on going to def2-QZVPP. It isn't extrapolated to a complete basis. Transition metals' outer s and p shells, and the d shells of Ga to Br and In to I, are correlated in these valence bases with no counterpoise correction, which overbinds their saddles and complexes (by up to 26 kJ/mol, or 39%, in a few tests in MP2).", "thermal_terms": "Ideal gases at 1 bar, of rigid rotors with unscaled harmonic vibrations, each in one conformer. The entropy of modes under about 100 cm⁻¹ is damped by Grimme's formula. All the methods share these terms.", "rates": "Transition-state theory from the free reactants over each saddle, with Eckart's tunnelling. That is in series with their meeting, as hard spheres 5 Å across, and with the products' parting, by detailed balance with such a meeting (or for a single product, with its falling apart at kT/h). They're forward rates, in the limit of high pressure, with any complex in a steady state. An error of 10 kJ/mol changes one eightfold at 300 °C. The shared entropies' error can be tenfold too, and isn't in the spread."}, "known_errors": ["Against measurements on small molecules, ωB97M-V missed three of our five marks. Its reaction enthalpies are off by 7 kJ/mol on average (8%) in 27 cases with no transition metal, which passed, and by 20 (24%) in 14 with one, which missed. Its 16 rates of abstraction are off threefold on average, which passed. Its 12 other rates are off twentyfold, and their changes between like cases by 106%, which missed. The worst are its only two of transition metals: Ti(NMe2)4 with NH3 is ten million times too slow, for no known reason, and Fe(CO)4 with H2, which changes spin, 20,000 times too fast. Its 20 activation energies are off by 7 kJ/mol (42%), which missed. In that order CCSD(T), which lacks that Ti case, is off by 6%, 16%, elevenfold, eightfold and 21%. Four more cases have no calculated rate. Nearly all the rates are of silanes and germanes, and none is of Mo, W, Ru, Rh or Ir, nor of an exchange between centres, a silylation, an addition to an oxo or a transfer of O.", "In 47 random cases with a rate, most of them small, a separate search from other random starts gave one over ten times higher in 1 (2%), by 300,000 times, and over ten times lower in 2.", "DFT refines only the potential's lowest saddle for a stage, unless that fails. "], "molecules": {"Cu(Me-amd)": {"spin": "singlet", "reacting_bonds": ["C–H 1.10 Å, order 0.97"], "charges_e": ["Cu +0.38", "C -0.08"], "dipole_D": 0.59, "symmetry_number": 1}, "CH3": {"spin": "doublet", "dipole_D": 0.0, "symmetry_number": 6}, "Cu(CH3NC(CH3)NCH2)": {"spin": "doublet", "charges_e": ["Cu +0.34"], "dipole_D": 2.7, "symmetry_number": 1}, "CH4": {"spin": "singlet", "reacting_bonds": ["C–H 1.10 Å, order 1.00"], "dipole_D": 0.0, "symmetry_number": 12}}, "reaction_enthalpy_at_298_K_kJ_mol": {"ωB97M-V": -103.7, "PW6B95-D3(BJ)": -118.3, "PBE0-D3(BJ)": -114.8, "r²SCAN-D4": -130.7, "CCSD(T)": -103.7, "range": "27.0 kJ/mol, 24% of their mean size", "signs": "agree"}, "of_which_zero_point_kJ_mol": 8.1, "reaction_entropy_at_298_K_J_mol_K": -18.9, "ωB97M-V_reaction_free_energy_at_1_bar_kJ_mol": {"100 °C": -96.9, "200 °C": -95.2, "300 °C": -93.4, "400 °C": -91.7}, "paths": [{"whole_spin": "doublet", "tries": 312, "path": "The lowest found. A lower one may exist.", "stages": [{"saddle_between": "the reactants' complex and the products' complex, by descents on the potential, whose saddle is like this one", "imaginary_mode_cm-1": "1410i", "enthalpy_over_the_free_reactants_at_298_K_kJ_mol": {"ωB97M-V": -24.6, "PW6B95-D3(BJ)": -38.6, "PBE0-D3(BJ)": -51.1, "r²SCAN-D4": -76.8, "range": "52.2 kJ/mol, 109% of their mean size", "signs": "agree"}, "of_which_zero_point_kJ_mol": 0.9, "entropy_at_298_K_J_mol_K": -156.3, "parting": ["C–H 1.48 Å, order 0.41"], "forming": ["C–H 1.53 Å, order 0.33"], "other_bonds_between_the_two": ["Cu–C 2.03 Å, order 0.60"], "charge_on_the_first_reactants_atoms_e": 0.13, "spin_on_them": 0.79, "structure_Å": "Cu 0.00 0.00 0.00; C -0.79 -2.23 -0.61; H -1.06 -1.68 -1.53; H -1.13 -1.15 0.34; H -1.58 -2.91 -0.27; N 0.47 -2.77 -0.58; C 1.54 -2.04 -0.86; C 2.79 -2.81 -1.23; H 3.10 -2.57 -2.26; H 2.59 -3.88 -1.16; H 3.63 -2.55 -0.57; N 1.56 -0.70 -0.80; C 2.80 0.00 -1.12; H 2.61 1.09 -1.08; H 3.17 -0.24 -2.13; H 3.60 -0.22 -0.40; C -1.69 0.04 1.13; H -1.53 1.14 1.11; H -1.59 -0.32 2.16; H -2.71 -0.15 0.76"}], "lowest_complexes_found": [{"what": "the reactants' complex", "enthalpy_over_the_free_reactants_at_298_K_kJ_mol": {"ωB97M-V": -156.6, "PW6B95-D3(BJ)": -162.0, "PBE0-D3(BJ)": -169.4, "r²SCAN-D4": -187.7, "range": "31.1 kJ/mol, 18% of their mean size", "signs": "agree"}, "entropy_at_298_K_J_mol_K": -133.0, "parting": ["C–H 1.10 Å, order 0.96"], "forming": ["C–H 3.60 Å, order 0.00"], "other_bonds_between_the_two": ["Cu–C 1.92 Å, order 1.02"], "charge_on_the_first_reactants_atoms_e": 0.28, "spin_on_them": 0.84}]}], "rates": {"°C": [100, 200, 300, 400], "log10_rate_constant_cm3_per_molecule_and_s": {"ωB97M-V": [-11.2, -11.7, -12.0, -12.2], "PW6B95-D3(BJ)": [-9.5, -10.2, -10.8, -11.1], "PBE0-D3(BJ)": [-9.2, -9.3, -9.7, -10.2], "r²SCAN-D4": [-9.2, -9.2, -9.1, -9.1], "range": [2.0, 2.5, 2.9, 3.1]}, "ωB97M-V_log10_chance_per_collision": [-1.9, -2.5, -2.9, -3.1], "ωB97M-V_limited_at_300_°C_by": "a saddle", "ωB97M-V_tunnelling_factor_at_the_highest_saddle": [1.0, 1.0, 1.0, 1.0]}, "doubts": ["Some of these results are doubtful; see the notes after them."], "notes_on_the_results": {"doubts": ["Its highest saddle lies below the free reactants in electronic energy, where transition-state theory overstates the rate. No barrier was sought on the way into the complex before it."]}, "run_times": ["search over shapes, conformers and spins, with the learned potential OrbMol-v2, 4 runs (4 to 16 atoms): 9 to 63 s each on 4 vCPUs (AMD EPYC, Intel Xeon).", "ωB97X-D3(BJ) relaxations and vibrations, and single points in four functionals, in PySCF, 2 runs (15 to 16 atoms): 1,085 to 1,655 s each on 8 vCPUs (AMD EPYC).", "ωB97X-D3(BJ) relaxations and vibrations, and single points in four functionals, in PySCF, 2 runs (4 to 5 atoms): 15 to 17 s each on 4 vCPUs (AMD EPYC).", "search for a reaction's path, with the learned potential OrbMol-v2, 2 runs (20 atoms): 415 to 802 s each on 16 vCPUs (AMD EPYC).", "ωB97X-D3(BJ) saddle search and vibrations, and single points in four functionals, in PySCF (20 atoms): 2,431 s on 8 vCPUs (AMD EPYC).", "ωB97X-D3(BJ) relaxation of a complex, its vibrations, and single points in four functionals, in PySCF (20 atoms): 1,523 s on 8 vCPUs (AMD EPYC).", "CCSD(T) in a triple-zeta basis, and MP2 in that and a quadruple-zeta one, in PySCF, 2 runs (15 to 16 atoms): 3,527 to 16,370 s each on 32 vCPUs (AMD EPYC, Intel Xeon).", "CCSD(T) in a triple-zeta basis, and MP2 in that and a quadruple-zeta one, in PySCF, 2 runs (4 to 5 atoms): 7 to 11 s each on 4 vCPUs (AMD EPYC)."]}